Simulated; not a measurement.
{"subject": "Diffusion of B along the coincidence interface of Rh(111) with Si-terminated 3C-SiC(111)", "series": ["Solutes and the host's own atoms diffusing along the coincidence interface of Rh(111) with Si-terminated 3C-SiC(111), in which the moving element changes", "Diffusion of B along interfaces of Rh (fcc), in which the liner or cap changes"], "method": "Plane-wave PAW r²SCAN, at a cutoff of 450 eV, with no spin–orbit coupling, zero-point energy, tunnelling or entropy. The periodic cell has 156 sites and one defect, 9.3 Å from its images. Its size is fixed, as are the atoms at its second interface, 15.2 Å away through the Rh and 10.2 Å on the other side. The perfect crystal's cell has 108 sites, and meshes that are about as dense. A learned potential proposed the defect's forms and the hops between them, some of several atoms at once, from 4.5 Å into the Rh, where heights are negative, to 1.0 Å beyond the interface. The guest wasn't tried on the sites of the SiC or inside that, where it may lie lower. An optimiser of ours then relaxed on r²SCAN's forces the forms that might be lowest, and the forms and saddles of the lowest routes, aiming at 0.03 eV/Å, on 6 k-points and with a Gaussian smearing of 0.25 eV. Those runs had no spin. Hops in which atoms pass from site to site in a ring round the cell were left out. Each relaxed hop was traced from end to end, in steps that move no atom by more than about 1 Å, so a short one may have no points but its ends and its top. No frequencies were calculated. Each energy is a single point on 33 k-points, with a search for lower electronic states, extrapolated from a smearing of 0.15 eV. There the program solves a few k-points and interpolates to the rest, and the search's trials take a coarser mesh. The other methods are such single points on r²SCAN's deciding structures, on 33 k-points, scaled to their own volume of Rh: PBEsol (390 eV, lengths × 0.9943) and RPBE (390 eV, lengths × 1.0142). Lengths, charges and moments are r²SCAN's. A route is a chain of hops that carries B on without end, at least partly along the named direction, and its migration barrier is its highest point over that defect's lowest form. Each activation energy counts from the lowest state in its own cell, so where the interface binds the mover it can have a higher one than the crystal and still carry more. An activation energy adds the cost of forming that defect from the lowest state of B in the same cell, with the host's atoms taken from or given to the perfect crystal. B was made to travel only as an interstitial.", "known_errors": "In random cases without a gap, a second search, twice as hard and on another potential, changed the easiest direction's value by 0.03 eV on average (2% of the mean value), and by over 0.1 eV in 4 of 32, and the other direction's by 0.02 eV on average (1% of the mean value), and by over 0.1 eV in 3 of 32. In tests, mostly of metals' grain boundaries, a new search in a cell of about twice the area changed the easiest direction's value by 0.15 eV on average (8% of the mean value), and by over 0.1 eV in 7 of 12, and the other direction's by 0.13 eV on average (6% of the mean value), and by over 0.1 eV in 3 of 11. One ordered boundary or interface at 0 K isn't a real one, which is more disordered and has many routes.", "lab_check": "This sort missed its lab check, of activation energies along wires' interfaces. Differences between liners or caps were off by 0.39 eV, or 128% of their measured size. Real liners and caps are often amorphous, and ours are crystals.", "clean_interface": {"method": "r²SCAN", "surface_cells_of_wire_and_partner": [4, 3], "angle_between_their_shortest_lattice_vectors_deg": 30.0, "wire_strain_percent": 0, "partner_principal_strains_percent": [0.7, 0.7], "wire_thickness_A": 15.2, "partner_thickness_A": 10.2, "wire_atoms_in_a_full_layer": 12, "wire_atoms_added_at_the_interface": 0, "wires_outer_layers": [{"atoms": 12, "spacing_from_the_partners_first_layer_A": 2.18}], "pairs_across_the_interface": {"Rh-C": {"shortest_A": 2.6, "within_2.62_A": {"pairs_per_nm2": 4.0, "mean_A": 2.6}}, "Rh-Si": {"shortest_A": 2.37, "within_3.04_A": {"pairs_per_nm2": 24.0, "mean_A": 2.56}}}, "work_of_separation_J_m2": 4.39, "work_of_parting_one_layer_within_the_wire_J_m2": 3.78, "found_by": "learned potentials' searches over translations and the number of the wire's atoms, with the lowest forms relaxed in r²SCAN. The orientation and termination were chosen, and the interface was kept sharp."}, "in_the_perfect_crystal": [{"defect": "B on a site", "searched": {"PET-MAD": {"starts": 5, "forms": 1}, "r²SCAN": {"forms": 1}}, "forms": [{"form": "A", "B": {"neighbours_A": {"Rh": [2.03, 2.03, 2.03, 2.03]}, "next_atom_beyond_those_A": 2.49, "Voronoi_volume_A3": 12.1, "from_the_nearest_Rh_site_A": 1.3, "Bader_charge_e": 0.33}, "over_the_lowest_form_eV": {"r²SCAN": 0.0}}], "lowest_form_over_the_lowest_state_of_B_here_eV": {"r²SCAN": 1.23, "PBEsol": 1.35, "RPBE": 1.25}}, {"defect": "B as an interstitial", "searched": {"PET-MAD": {"starts": 23, "forms": 2, "paths": 8}, "r²SCAN": {"forms": 2, "paths": 1, "further_tops_looked_at": 4}}, "forms": [{"form": "A", "B": {"neighbours_A": {"Rh": [2.03, 2.03, 2.03, 2.03, 2.03, 2.03]}, "next_atom_beyond_those_A": 3.32, "Voronoi_volume_A3": 8.3, "Bader_charge_e": 0.31}, "over_the_lowest_form_eV": {"r²SCAN": 0.0}}], "lowest_form_over_the_lowest_state_of_B_here_eV": {"r²SCAN": 0.0, "PBEsol": 0.0, "RPBE": 0.0}, "main_hops": [{"hop": 1, "between_forms": ["A", "A"], "atoms_that_move_A": [["B", 2.69]], "B_at_the_top": {"neighbours_A": {"Rh": [1.88, 1.88, 1.88, 1.98]}, "next_atom_beyond_those_A": 2.97, "Voronoi_volume_A3": 10.0, "Bader_charge_e": 0.87}, "top_over_its_two_ends_eV": {"r²SCAN": [2.17, 2.17]}, "top_over_the_lowest_form_eV": {"r²SCAN": 2.17}}], "lowest_route_in_any_direction": {"hops_in_a_repeat": 1, "repeat_A": 2.69, "highest_hop": 1, "migration_barrier_eV": {"r²SCAN": 2.17, "PBEsol": 2.31, "RPBE": 2.04}}}], "at_the_interface": [{"defect": "B on a site", "searched": {"PET-MAD": {"starts": 20, "forms": 8}, "r²SCAN": {"forms": 5}}, "forms": [{"form": "A", "B": {"height_A": -2.38, "neighbours_A": {"Rh": [2.01, 2.01, 2.04, 2.09, 2.36]}, "next_atom_beyond_those_A": 2.92, "Voronoi_volume_A3": 12.0, "from_the_nearest_Rh_site_A": 1.47, "Bader_charge_e": 0.33}, "over_the_lowest_form_eV": {"r²SCAN": 0.0}}, {"form": "B", "B": {"height_A": -1.82, "neighbours_A": {"Rh": [2.03, 2.03, 2.06, 2.09]}, "next_atom_beyond_those_A": 2.65, "Voronoi_volume_A3": 12.6, "from_the_nearest_Rh_site_A": 1.26, "Bader_charge_e": 0.27}, "over_the_lowest_form_eV": {"r²SCAN": 0.01}}], "lowest_form_over_the_lowest_state_of_B_here_eV": {"r²SCAN": 1.08, "PBEsol": 1.19, "RPBE": 1.13}}, {"defect": "B as an interstitial", "searched": {"PET-MAD": {"starts": 80, "forms": 10, "paths": 52}, "r²SCAN": {"forms": 2, "paths": 2}}, "forms": [{"form": "A", "B": {"height_A": -2.15, "neighbours_A": {"Rh": [2.01, 2.02, 2.03, 2.06, 2.06, 2.1]}, "next_atom_beyond_those_A": 3.21, "Voronoi_volume_A3": 8.6, "Bader_charge_e": 0.28}, "over_the_lowest_form_eV": {"r²SCAN": 0.0}}], "lowest_form_over_the_lowest_state_of_B_here_eV": {"r²SCAN": 0.0, "PBEsol": 0.0, "RPBE": 0.0}, "main_hops": [{"hop": 1, "between_forms": ["A", "A"], "atoms_that_move_A": [["B", 2.54]], "B_at_the_top": {"height_A": -2.21, "neighbours_A": {"Rh": [1.87, 1.96, 1.97, 2.1]}, "next_atom_beyond_those_A": 2.66, "Voronoi_volume_A3": 10.1, "Bader_charge_e": 0.6}, "top_over_its_two_ends_eV": {"r²SCAN": [0.73, 0.73]}, "top_over_the_lowest_form_eV": {"r²SCAN": 0.73}}, {"hop": 2, "between_forms": ["A", "A"], "atoms_that_move_A": [["B", 2.84]], "B_at_the_top": {"height_A": -2.04, "neighbours_A": {"Rh": [1.85, 1.87, 2.25, 2.25, 2.27, 2.29]}, "next_atom_beyond_those_A": 2.97, "Voronoi_volume_A3": 9.5, "Bader_charge_e": 0.55}, "top_over_its_two_ends_eV": {"r²SCAN": [1.59, 1.59]}, "top_over_the_lowest_form_eV": {"r²SCAN": 1.59}}], "lowest_route_along_[-101]": {"hops_in_a_repeat": 2, "repeat_A": {"[-101]": 5.38, "[1-21]": 0.0}, "highest_hop": 2, "migration_barrier_eV": {"r²SCAN": 1.59, "PBEsol": 1.63, "RPBE": 1.48}}, "lowest_route_along_[1-21]": {"hops_in_a_repeat": 2, "repeat_A": {"[-101]": 2.69, "[1-21]": 4.66}, "highest_hop": 2, "migration_barrier_eV": {"r²SCAN": 1.59, "PBEsol": 1.63, "RPBE": 1.48}}}], "result": {"in the perfect crystal": {"carried_in_r²SCAN_by": "B as an interstitial", "activation_energy_eV": {"r²SCAN": 2.17, "PBEsol": 2.31, "RPBE": 2.04}}, "along [-101]": {"carried_in_r²SCAN_by": "B as an interstitial", "activation_energy_eV": {"r²SCAN": 1.59, "PBEsol": 1.63, "RPBE": 1.48}}, "along [1-21]": {"carried_in_r²SCAN_by": "B as an interstitial", "activation_energy_eV": {"r²SCAN": 1.59, "PBEsol": 1.63, "RPBE": 1.48}}, "segregation_energy_eV_negative_if_bound": {"r²SCAN": -0.3, "PBEsol": -0.27, "RPBE": -0.29}, "easiest_top_over_the_lowest_state_in_the_perfect_crystal_eV": {"r²SCAN": 1.29, "PBEsol": 1.36, "RPBE": 1.19}, "easiest_direction_less_the_perfect_crystal_eV": {"r²SCAN": -0.57, "PBEsol": -0.68, "RPBE": -0.56}, "agreement": "The methods agree on the sign. In r²SCAN, PBEsol and RPBE the activation energy is lower along the interface. They span 0.12 eV, or 18% of the largest.", "with_the_segregation_energy_counted": {"about": "That difference plus the segregation energy is the change in the activation energy of the flux of B, while it's dilute and in equilibrium with the perfect crystal. A strongly bound one soon fills its sites, and then gains less.", "easiest_direction_less_the_perfect_crystal_eV": {"r²SCAN": -0.88, "PBEsol": -0.95, "RPBE": -0.85}, "agreement": "The methods agree on the sign. In r²SCAN, PBEsol and RPBE that flux has a lower activation energy along the interface. They span 0.10 eV, or 11% of the largest."}, "log10_rates": {"about": "The common logarithm of (kT/h) exp(−E/kT), per second, with that activation energy as E. The prefactor is assumed, and entropies and correlation are left out, so it may be off by a few powers of ten.", "at_100_C": {"easiest direction": {"r²SCAN": -8.6, "PBEsol": -9.1, "RPBE": -7.1, "spread": 2.0}, "perfect crystal": {"r²SCAN": -16.4, "PBEsol": -18.3, "RPBE": -14.7, "spread": 3.6}}, "at_400_C": {"easiest direction": {"r²SCAN": 1.2, "PBEsol": 0.9, "RPBE": 2.1, "spread": 1.2}, "perfect crystal": {"r²SCAN": -3.1, "PBEsol": -4.1, "RPBE": -2.1, "spread": 2.0}}}}, "structures": {"of": "B as an interstitial, at the interface, relaxed in r²SCAN", "cell_A": [[8.0618, 4.6545, 0.0], [-8.0618, 4.6545, 0.0], [0.0, 0.0, 25.4217]], "interface_at_z_A": 12.71, "symbols": "Rh Rh Rh Rh Si Si Si C C C Rh Rh Rh Rh Si Si Si C C C Rh Rh Rh Rh Si Si Si C C C Rh Rh Rh Rh Rh Rh Rh Rh Rh Rh Rh Rh Rh Rh Rh Rh Rh Rh Rh Rh Rh Rh Rh Rh Si Si Si C C C Si Si Si C C C Si Si Si C C C Rh Rh Rh Rh Rh Rh Rh Rh Rh Rh Rh Rh Rh Rh Rh Rh Rh Rh Rh Rh Rh Rh Rh Rh Si Si Si C C C Si Si Si C C C Si Si Si C C C Rh Rh Rh Rh Rh Rh Rh Rh Rh Rh Rh Rh Rh Rh Rh Rh Rh Rh Rh Rh Rh Rh Rh Rh Si Si Si C C C Si Si Si C C C Si Si Si C C C B", "lowest_form_A": [[0.89, 4.65, 23.93], [2.23, 2.31, 23.86], [-0.44, 2.33, 23.86], [0.88, 0.01, 23.86], [2.69, 1.55, 21.38], [2.68, 4.65, 21.38], [-0.0, 3.11, 21.38], [3.58, 3.1, 22.02], [0.89, 1.55, 22.0], [0.89, 4.65, 21.87], [-1.8, 9.31, 23.93], [-0.46, 6.97, 23.86], [-3.12, 6.98, 23.86], [-1.8, 4.66, 23.86], [-0.0, 6.2, 21.38], [-0.01, 9.3, 21.38], [-2.69, 7.76, 21.38], [0.89, 7.76, 22.02], [-1.8, 6.2, 22.0], [-1.8, 9.31, 21.87], [3.58, 9.31, 23.93], [4.92, 6.97, 23.86], [2.25, 6.98, 23.86], [3.57, 4.66, 23.86], [5.37, 6.2, 21.38], [5.37, 9.3, 21.38], [2.68, 7.76, 21.38], [6.27, 7.76, 22.02], [3.58, 6.2, 22.0], [3.58, 9.31, 21.87], [2.24, 3.88, 0.65], [3.57, 1.56, 0.65], [0.89, 1.55, 0.59], [-0.47, 3.87, 0.65], [3.57, 3.1, 2.84], [4.91, 0.78, 2.81], [2.22, 0.78, 2.81], [0.88, 3.1, 2.81], [-0.47, 2.33, 5.01], [-1.81, 4.66, 5.01], [0.88, 4.66, 5.01], [2.22, 2.34, 5.01], [0.86, 1.56, 7.2], [-0.47, 3.9, 7.2], [2.21, 3.87, 7.2], [3.58, 1.55, 7.19], [2.22, 0.88, 9.34], [0.84, 3.12, 9.4], [3.56, 3.11, 9.38], [4.9, 0.78, 9.42], [0.85, 4.66, 11.69], [2.21, 2.35, 11.59], [-0.48, 2.37, 11.58], [-1.84, 4.66, 11.58], [2.66, 1.61, 13.82], [-2.6, 4.65, 13.84], [-0.01, 3.05, 13.81], [3.59, 3.1, 14.51], [0.91, 1.55, 14.52], [0.91, 4.65, 14.36], [0.9, 4.65, 16.32], [3.59, 3.1, 16.38], [0.9, 1.55, 16.38], [4.48, 1.54, 16.98], [-0.88, 4.65, 16.98], [1.79, 3.11, 16.98], [1.79, 3.11, 18.87], [4.48, 1.54, 18.87], [-0.88, 4.65, 18.87], [-2.67, 4.65, 19.48], [-0.01, 3.09, 19.48], [2.68, 1.56, 19.48], [-0.44, 8.53, 0.65], [0.88, 6.22, 0.65], [-1.8, 6.21, 0.59], [-3.15, 8.52, 0.65], [0.88, 7.76, 2.84], [2.23, 5.43, 2.81], [-0.46, 5.43, 2.81], [-1.8, 7.76, 2.81], [-3.15, 6.98, 5.01], [-4.5, 9.31, 5.01], [-1.81, 9.31, 5.01], [-0.47, 6.99, 5.01], [-1.81, 6.21, 7.22], [-3.16, 8.54, 7.2], [-0.48, 8.54, 7.2], [0.88, 6.21, 7.2], [-0.46, 5.43, 9.41], [-1.83, 7.78, 9.4], [0.81, 7.73, 9.35], [2.2, 5.4, 9.38], [-1.84, 9.31, 11.68], [-0.49, 6.97, 11.6], [-3.17, 7.02, 11.59], [-4.54, 9.31, 11.58], [-0.01, 6.25, 13.81], [-5.31, 9.31, 13.82], [-2.7, 7.71, 13.81], [0.91, 7.76, 14.53], [-1.77, 6.21, 14.51], [-1.78, 9.3, 14.38], [-1.79, 9.31, 16.33], [0.9, 7.75, 16.39], [-1.78, 6.21, 16.38], [1.79, 6.19, 16.98], [-3.56, 9.3, 16.98], [-0.9, 7.77, 16.98], [-0.9, 7.76, 18.87], [1.79, 6.2, 18.87], [-3.57, 9.31, 18.87], [-5.36, 9.31, 19.48], [-2.69, 7.74, 19.48], [-0.0, 6.22, 19.48], [4.93, 8.53, 0.65], [6.26, 6.22, 0.65], [3.57, 6.21, 0.59], [2.22, 8.52, 0.65], [6.26, 7.76, 2.84], [7.6, 5.44, 2.81], [4.91, 5.43, 2.81], [3.57, 7.76, 2.81], [2.22, 6.98, 5.01], [0.88, 9.32, 5.01], [3.57, 9.32, 5.01], [4.91, 6.99, 5.01], [3.55, 6.19, 7.2], [2.21, 8.54, 7.17], [4.9, 8.54, 7.18], [6.24, 6.21, 7.19], [4.91, 5.42, 9.41], [3.64, 7.72, 9.32], [6.25, 7.78, 9.37], [7.55, 5.44, 9.38], [3.58, 9.34, 11.99], [4.92, 6.96, 11.6], [2.21, 6.92, 11.72], [0.76, 9.38, 11.64], [5.36, 6.24, 13.81], [0.06, 9.3, 13.86], [2.68, 7.7, 13.87], [6.29, 7.75, 14.51], [3.6, 6.2, 14.53], [3.6, 9.31, 14.38], [3.59, 9.31, 16.33], [6.28, 7.75, 16.38], [3.59, 6.2, 16.39], [7.17, 6.19, 16.98], [1.81, 9.31, 16.98], [4.48, 7.77, 16.98], [4.48, 7.76, 18.87], [7.16, 6.2, 18.87], [1.8, 9.31, 18.87], [0.02, 9.31, 19.48], [2.68, 7.74, 19.48], [5.37, 6.22, 19.48], [2.31, -0.74, 10.56]], "top_of_the_easiest_route_A": [[0.89, 4.65, 23.93], [2.23, 2.31, 23.86], [-0.44, 2.33, 23.86], [0.88, 0.01, 23.86], [2.69, 1.55, 21.38], [2.68, 4.65, 21.38], [-0.0, 3.11, 21.38], [3.58, 3.1, 22.02], [0.89, 1.55, 22.0], [0.89, 4.65, 21.87], [-1.8, 9.31, 23.93], [-0.46, 6.97, 23.86], [-3.12, 6.98, 23.86], [-1.8, 4.66, 23.86], [0.0, 6.2, 21.38], [-0.01, 9.3, 21.38], [-2.69, 7.76, 21.38], [0.89, 7.76, 22.02], [-1.8, 6.2, 22.0], [-1.8, 9.31, 21.87], [3.58, 9.31, 23.93], [4.92, 6.97, 23.86], [2.25, 6.98, 23.86], [3.57, 4.66, 23.86], [5.37, 6.2, 21.38], [5.37, 9.3, 21.38], [2.68, 7.76, 21.38], [6.27, 7.76, 22.02], [3.58, 6.2, 22.0], [3.58, 9.31, 21.87], [2.25, 3.86, 0.65], [3.58, 1.55, 0.65], [0.9, 1.54, 0.59], [-0.46, 3.85, 0.65], [3.59, 3.08, 2.84], [4.94, 0.75, 2.81], [2.25, 0.76, 2.81], [0.9, 3.08, 2.81], [-0.44, 2.29, 5.01], [-1.78, 4.62, 5.01], [0.91, 4.61, 5.01], [2.25, 2.3, 5.01], [0.91, 1.51, 7.22], [-0.43, 3.84, 7.19], [2.25, 3.83, 7.22], [3.61, 1.5, 7.2], [2.3, 0.72, 9.37], [0.94, 3.05, 9.42], [3.63, 3.03, 9.36], [4.96, 0.68, 9.41], [1.05, 4.49, 11.77], [2.39, 2.16, 11.56], [-0.3, 2.22, 11.59], [-1.65, 4.53, 11.58], [2.65, 1.63, 13.83], [-2.64, 4.7, 13.79], [-0.04, 3.09, 13.81], [3.58, 3.13, 14.51], [0.88, 1.58, 14.51], [0.87, 4.68, 14.4], [0.88, 4.67, 16.34], [3.57, 3.13, 16.38], [0.88, 1.57, 16.37], [4.47, 1.58, 17.0], [-0.9, 4.67, 16.98], [1.78, 3.13, 16.98], [1.78, 3.12, 18.87], [4.47, 1.56, 18.88], [-0.9, 4.67, 18.87], [-2.68, 4.66, 19.48], [-0.02, 3.1, 19.48], [2.67, 1.58, 19.48], [-0.43, 8.52, 0.65], [0.89, 6.21, 0.65], [-1.79, 6.2, 0.59], [-3.15, 8.51, 0.65], [0.9, 7.73, 2.83], [2.25, 5.4, 2.81], [-0.44, 5.4, 2.81], [-1.79, 7.73, 2.8], [-3.12, 6.94, 5.01], [-4.47, 9.28, 5.01], [-1.8, 9.29, 4.97], [-0.44, 6.95, 4.99], [-1.78, 6.16, 7.22], [-3.13, 8.5, 7.19], [-0.5, 8.53, 7.08], [0.92, 6.15, 7.15], [-0.4, 5.35, 9.37], [-1.77, 7.71, 9.38], [0.81, 7.76, 9.15], [2.28, 5.37, 9.47], [-1.62, 9.16, 11.72], [-0.26, 6.83, 11.58], [-2.98, 6.85, 11.59], [-4.3, 9.09, 11.62], [-0.02, 6.28, 13.83], [-5.36, 9.31, 13.82], [-2.72, 7.74, 13.79], [0.85, 7.81, 14.57], [-1.8, 6.24, 14.5], [-1.81, 9.34, 14.37], [-1.8, 9.33, 16.32], [0.86, 7.79, 16.42], [-1.8, 6.23, 16.37], [1.77, 6.22, 16.98], [-3.59, 9.34, 16.97], [-0.93, 7.79, 16.99], [-0.92, 7.78, 18.88], [1.78, 6.21, 18.87], [-3.58, 9.32, 18.87], [-5.37, 9.32, 19.48], [-2.71, 7.76, 19.48], [-0.02, 6.23, 19.48], [4.94, 8.52, 0.65], [6.26, 6.21, 0.65], [3.58, 6.2, 0.59], [2.23, 8.51, 0.65], [6.28, 7.73, 2.84], [7.62, 5.41, 2.8], [4.93, 5.41, 2.81], [3.59, 7.73, 2.81], [2.25, 6.94, 5.0], [0.91, 9.28, 4.99], [3.6, 9.28, 5.0], [4.93, 6.95, 5.01], [3.59, 6.17, 7.24], [2.26, 8.51, 7.15], [4.94, 8.49, 7.2], [6.28, 6.17, 7.2], [4.97, 5.36, 9.38], [3.61, 7.69, 9.44], [6.33, 7.69, 9.36], [7.63, 5.36, 9.38], [3.74, 9.17, 11.75], [5.14, 6.82, 11.57], [2.67, 6.67, 12.18], [1.05, 9.16, 11.6], [5.35, 6.28, 13.83], [0.04, 9.35, 13.79], [2.62, 7.87, 14.04], [6.25, 7.79, 14.51], [3.56, 6.25, 14.5], [3.59, 9.39, 14.45], [3.58, 9.35, 16.37], [6.26, 7.78, 16.37], [3.56, 6.23, 16.38], [7.15, 6.22, 16.97], [1.79, 9.34, 16.99], [4.46, 7.79, 16.98], [4.47, 7.77, 18.87], [7.15, 6.21, 18.86], [1.79, 9.32, 18.88], [0.0, 9.32, 19.48], [2.67, 7.76, 19.48], [5.36, 6.23, 19.48], [1.76, -2.07, 10.67]]}, "run_times": ["search for forms and paths on the learned potential PET-MAD, 11 runs (108 to 157 atoms): 2 to 482 s each on 8 vCPUs (AMD EPYC, Intel Xeon).", "search for forms and paths on the learned potential PET-MAD (157 atoms): 941 s on 16 vCPUs (Intel Xeon).", "r²SCAN relaxations of forms, paths and saddles in the DFT code, 13 runs (108 to 157 atoms): 263 to 3,619 s each on 8 vCPUs (AMD EPYC, AMD EPYC 9755, Intel Xeon).", "r²SCAN single point, with a search for lower electronic states, in the DFT code, 5 runs (108 to 156 atoms): 33 to 51 s each on one H100.", "PBEsol stresses of the perfect crystal, for its lattice, in the DFT code (1 atoms): 6 s on 16 vCPUs (AMD EPYC).", "PBEsol single point, with a search for lower electronic states, in the DFT code, 2 runs (156 atoms): 292 to 316 s each on 16 vCPUs (AMD EPYC).", "RPBE stresses of the perfect crystal, for its lattice, in the DFT code (1 atoms): 5 s on 16 vCPUs (AMD EPYC).", "RPBE single point, with a search for lower electronic states, in the DFT code, 2 runs (156 atoms): 348 to 383 s each on 16 vCPUs (AMD EPYC, Intel Xeon).", "r²SCAN single point, with a search for lower electronic states, in the DFT code, 3 runs (157 atoms): 606 to 1,157 s each on 16 vCPUs (AMD EPYC, Intel Xeon).", "PBEsol single point, with a search for lower electronic states, in the DFT code, 5 runs (108 to 157 atoms): 21 to 27 s each on one H100.", "RPBE single point, with a search for lower electronic states, in the DFT code, 5 runs (108 to 157 atoms): 20 to 32 s each on one H100.", "r²SCAN single point, with a search for lower electronic states, in the DFT code, 2 runs (108 to 156 atoms): 39 to 46 s each on one H200.", "PBEsol single point, with a search for lower electronic states, in the DFT code, 2 runs (108 to 156 atoms): 25 to 31 s each on one H200.", "RPBE single point, with a search for lower electronic states, in the DFT code, 2 runs (108 to 156 atoms): 25 to 37 s each on one H200."]}